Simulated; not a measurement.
{"formula": "Fr4ZnAs2", "space_group": "R-3m", "property": "effective masses", "method": {"name": "r²SCAN+rVV10 without spin–orbit coupling or phonons, as the bare bands' conductivity masses, averaged over each edge's carriers at 300 K", "program": "The DFT code and BoltzTraP2 26.3.1", "known_error": "In our tests against HSE06 with spin–orbit coupling, r²SCAN's mean masses were 8% off for the electrons of 12 semiconductors and 13% off for the holes of nine, which were mostly too light."}, "notes": ["A carrier's mass is the harmonic mean over directions.", "The distance to the next band is the least at one k-point, among the states within 0.1 eV of the edge.", "Coordinates of k are in the reciprocal axes of the conventional cell.", "The remaining notes are on the crystal's structure and ground state.", "Nearly all the compounds of Fr from which the hull is built are copies of like elements' compounds, so a missing competing phase is likelier than usual."], "caution": "The crystal's structure or ground state is in some doubt; see the notes after the results.", "structure": {"cell": {"a": 6.3, "c": 28.289}, "sites": [["Fr", "6c", 0, 0, 0.2092], ["Fr", "6c", 0, 0, 0.3733], ["Zn", "3a", 0, 0, 0], ["As", "6c", 0, 0, 0.0808]], "relaxed_in": "r²SCAN+rVV10", "starting_structure": "a guess, made by putting other elements into another crystal's structure, with its cell estimated from like compounds, by learned potentials and a fit to DFT's volumes"}, "values": {"electron_mass_mₑ": 0.23, "electron_masses_by_direction_mₑ": {"in the ab plane": 0.22, "along c": 0.23}, "electron_density_of_states_mass_mₑ": 0.22, "effective_density_of_conduction_states_at_300_K_per_cm3": 2.6e+18, "conduction_bottom_at": "Γ", "distance_to_the_next_conduction_band_eV": 1.49, "hole_mass_mₑ": 1.1, "hole_masses_by_direction_mₑ": {"in the ab plane": 1.1, "along c": 1.2}, "hole_density_of_states_mass_mₑ": 2.3, "effective_density_of_valence_states_at_300_K_per_cm3": 8.5e+19, "valence_top_at": "zone-boundary point k = (0.5, 0, 0.5)", "distance_to_the_next_valence_band_eV": 0.28}, "ground_state": {"method": "r²SCAN+rVV10", "program": "dft", "energy_above_hull_meV_per_atom": 0, "magnetic_order": "none"}, "notes_on_the_results": {"notes": ["The remaining notes are on the crystal's structure and ground state.", "At its size, the gap in r²SCAN+rVV10 is typically 20 to 40% too narrow, by our tests, and can be under half the real one."]}, "run_times": {"this_property": ["r²SCAN+rVV10 single point with band energies (7 atoms, 108 k-points, bands at 28 k-points): 44 s on 4 vCPUs (Intel Xeon).", "r²SCAN+rVV10 single point with band energies, 5 runs (7 atoms, 108 k-points): from 13 s (bands at 53 k-points) to 59 s (bands at 320 k-points) on 16 vCPUs, summing to 2.9 min.", "BoltzTraP2, band interpolation and Boltzmann transport (7 atoms, 3 bands, 368 irreducible k-points): 10 s on 4 vCPUs (Intel Xeon).", "Together these used 50 vCPU-minutes."]}}